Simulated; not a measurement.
{"material": "Pnma MoO₃(100) on Pnma Ba₃GeO(010)", "family": "junctions of semiconductors and insulators", "design": {"substrate": "Ba3GeO", "film": "MoO3", "fit": 1}, "method": "Our DFT code. r²SCAN+rVV10 with PAW at 480 eV and a dipole correction, on two stoichiometric slabs that meet at one interface, in vacuum. A metal's slab is about 12 Å thick, and another's about 18 to 22 Å, or less in the densest crystals. The learned potential PET-MAD, with D3, thins the strained film, relaxes each slab's far face, and searches the placings of a few stored endings. It moves a magnetic metal, and some other magnets, only as a whole, and those thin as a usual metal does. For up to three pairs of endings, DFT then relaxes up to 6 Å on each side of the interface, with the rest of the film rigid, and the same atoms of each slab alone. The values are those of the pair with the highest work of separation less the cost of its two cuts, which is the potential's less what the bare slabs gain in DFT. Band edges are the unstrained bulk crystals' in HSE06, plus spin–orbit shifts from r²SCAN in VASP where an element is as heavy as Cu (in a magnet, only with Se, Br, Te or I). They are lined up by the atoms' potentials in each slab's middle, and followed to the interface along any field there. Where a metal's carriers enter r²SCAN's own bands, they are read just behind the relaxed atoms. The crystals were relaxed once beforehand in VASP's r²SCAN+rVV10, and PET-MAD ranked their faces.", "check_against_measurements": {"summary": "The valence offsets were compared with published measurements on 103 pairs, whatever face was measured, and the conduction offsets on 40, many of them derived from measured gaps. They were 0.91 and 0.93 eV off (root mean square). Half of the valence offsets were within 0.38 eV, but 19 missed by over 1 eV, and the worst by 3.9 eV. Sorted afterwards, those with a face that is said to be made neutral by a partly filled plane, or with a warning of a field, did no better than predicting no change, and those with a gap of over 6 eV were about 1.2 eV off. The work and the dipole are unchecked. About a fifth of the library was added after this comparison: most of its magnets, ordered alloys and semimetals, every crystal of over 24 atoms, and those with Pr, Nd or a noble gas.", "properties": {"valence offset": {"bar": "missed, with a mean error in a change of 0.92 eV, against a bar of 0.35 and 1.76 for predicting no change", "least_change_taken_as_resolved": "0.95 eV"}, "conduction offset": {"bar": "missed, with a mean error in a change of 0.70 eV, against a bar of 0.35 and 1.42 for predicting no change", "least_change_taken_as_resolved": "0.95 eV"}}}, "no_result": "In the learned potential PET-MAD the two crystals' atoms mix at once, so the search found no abrupt interface.", "run_times": ["r²SCAN+rVV10 potentials and edges of a bulk crystal in our DFT code, 2 runs (16 to 20 atoms): 6 to 20 s each on 16 vCPUs (AMD EPYC, Intel Xeon).", "HSE06 band edges of a bulk crystal in our DFT code (16 atoms): 13 s on 16 vCPUs (Intel Xeon).", "HSE06 band edges of a bulk crystal in our DFT code (20 atoms): 7 s on 60 vCPUs (AMD EPYC)."]}